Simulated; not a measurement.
{"material": "F-43m InAs(110) on Pnma GeS(100)", "family": "junctions of semiconductors and insulators", "design": {"substrate": "GeS", "film": "InAs", "fit": 1}, "method": "One abrupt interface between two stoichiometric slabs in vacuum, at 0 K, with the film strained to the substrate. Indices are on the axes of each space group's standard setting. Each crystal was relaxed beforehand in r²SCAN+rVV10 in VASP. The learned potential PET-MAD ranked its faces and endings, and with D3 chose the arrangement, and but for magnetic metals and some other magnets set the film's thinning and inner displacements and each slab's far face, which DFT holds as they are. r²SCAN+rVV10 in our DFT code (PAW, 480 eV, dipole correction) relaxed up to 6 Å on each side of the interface, and the same atoms of each slab alone, for up to three pairs of endings. The values are those of the pair with the highest work of separation less the cost of its two cuts, which is the potential's less what the bare slabs gain in DFT. Band edges are those of the unstrained bulk crystals in HSE06, plus any spin–orbit shift from r²SCAN in VASP, lined up by the atoms' potentials in each slab's middle, and followed to the interface along any field there.", "check_against_measurements": {"summary": "The valence offsets were compared with published measurements on 103 pairs, whatever face was measured, and the conduction offsets on 40, many of them derived from measured gaps. They were 0.91 and 0.93 eV off (root mean square). Half of the valence offsets were within 0.38 eV, but 19 missed by over 1 eV, and the worst by 3.9 eV. Sorted afterwards, those with a face that is said to be made neutral by a partly filled plane, or with a warning of a field, did no better than predicting no change, and those with a gap of over 6 eV were about 1.2 eV off. The work and the dipole are unchecked. About a fifth of the library was added after this comparison: most of its magnets, ordered alloys and semimetals, every crystal of over 24 atoms, and those with Pr, Nd or a noble gas.", "properties": {"valence offset": {"bar": "missed, with a mean error in a change of 0.92 eV, against a bar of 0.35 and 1.76 for predicting no change", "least_change_taken_as_resolved": "0.95 eV"}, "conduction offset": {"bar": "missed, with a mean error in a change of 0.70 eV, against a bar of 0.35 and 1.42 for predicting no change", "least_change_taken_as_resolved": "0.95 eV"}}}, "known_limit": "Our DFT code often warns that a k-mesh, which is shifted off Γ, lacks the crystal's symmetry. For 107 bulk crystals with that warning, the HSE06 gaps were within 0.1 eV of VASP's. Its effect on the slabs is untested.", "warnings": ["Nothing tests how far the two crystals would react in time, or whether this interface could be grown. Other faces, endings or oxygen contents can give very different values."], "caution": "Some of these results are doubtful; see the notes after them.", "substrate": {"formula": "GeS", "space_group": "Pnma", "lattice_lengths_A": [10.519, 3.602, 4.409], "face": "(100)", "cells_in_the_ending": 1, "outer_planes_before_relaxing": "GeS, GeS at 2.5 Å", "on_the_relaxed_bare_face": "each element's outermost atom lies at a depth of 0.0 Å for Ge and 0.3 Å for S", "hse06_gap_eV": 1.69, "r2scan_rvv10_gap_without_spin_orbit_coupling_eV": 1.3, "spin_orbit_coupling_included": true, "bare_ionisation_energy_eV": 5.16, "bare_electron_affinity_eV": 3.47}, "film": {"formula": "InAs", "space_group": "F-43m", "lattice_lengths_A": [6.088, 6.088, 6.088], "face": "(110)", "cells_in_the_ending": 1, "outer_planes_before_relaxing": "InAs, InAs at 2.2 Å", "on_the_relaxed_bare_face": "each element's outermost atom lies at a depth of 0.0 Å for As and 0.7 Å for In", "note": "The lattice lengths are the unstrained crystal's, and the bare levels the strained film's.", "hse06_gap_eV": 0.29, "r2scan_rvv10_gap_without_spin_orbit_coupling_eV": 0.12, "spin_orbit_coupling_included": true, "bare_ionisation_energy_eV": 5.14, "bare_electron_affinity_eV": 4.84}, "fit": "3 cells of InAs(110) on 5 of GeS(100), with [1-10] along [001], in 79.4 Å² and 166 atoms; the film is strained by +2.4% and −1.4% in the plane and +0.1% along its normal", "values": {"valence_offset_eV": 0.01, "conduction_offset_eV": -1.39, "work_of_separation_J_per_m2": 0.32, "shortest_distance_across_A": 3.11, "interface_dipole_eV": -0.01, "alignment": "between types I and II, as the two valence edges are nearly level"}, "standard_errors": {"valence_offset_eV": 0.2, "conduction_offset_eV": 0.2, "interface_dipole_eV": 0.2}, "definitions": {"valence_offset_eV": "The film's valence edge less the substrate's.", "conduction_offset_eV": "The film's conduction edge less the substrate's.", "work_of_separation_J_per_m2": "The energy to part the interface into two relaxed slabs, with the film still strained.", "shortest_distance_across_A": "The shortest distance between an atom of the substrate and one of the film.", "interface_dipole_eV": "How far joining raises the film's levels against the substrate's, from where a common vacuum level puts them.", "standard_errors": "Rough allowances for tied endings, a field in a slab, charge in r²SCAN's bands or a semimetal's gap on the k-mesh. They aren't statistical, and leave out the method's own error."}, "search": ["the learned potential PET-MAD, with D3's dispersion, relaxed 32 placings, and has a work of separation of 0.29 J/m² for this one", "GeS ends, before relaxing and in one cell of its face, in GeS, GeS at 2.5 Å", "InAs ends, before relaxing and in one cell of its face, in InAs, InAs at 2.2 Å"], "other_endings": [], "bonding": "shortest distance across 3.11 Å (As–Ge, the film's atom first); contacts within 1.17 times their covalent radii and 0.7 Å of both atoms' shortest: none", "structure": {"cell_A": [[0.0, 4.409, 0.0], [-18.01, 0.0, 0.0], [0.0, 0.0, 64.0]], "symbols": "Ge S S Ge Ge S S Ge Ge S S Ge Ge S S Ge Ge S S Ge Ge S S Ge Ge S S Ge Ge S S Ge Ge S S Ge Ge S S Ge Ge S S Ge Ge S S Ge Ge S S Ge Ge S S Ge Ge S S Ge Ge S S Ge Ge S S Ge Ge S S Ge Ge S S Ge Ge S S Ge Ge S S Ge Ge S S Ge Ge S S Ge Ge S S Ge Ge S S Ge In As In As In As In As In As In As In As In As In As In As In As In As In As In As In As In As In As In As In As In As In As In As In As In As In As In As In As In As In As In As In As In As In As", "substrate_atoms": 100, "positions_from_the_learned_potential_A": [[-11.71, 2.65, 7.61], [-13.51, 4.25, 7.92], [-11.7, 2.06, 9.95], [-13.5, 0.46, 10.25], [-11.71, 3.83, 12.98], [-13.51, 2.24, 13.27], [-11.71, 0.03, 15.34], [-13.51, 1.63, 15.64], [-11.71, 2.78, 18.23], [-13.51, 4.38, 18.53], [-11.71, 2.17, 20.6], [-13.51, 0.58, 20.9], [-11.71, 3.83, 23.49], [-13.51, 2.24, 23.79], [-11.71, 0.03, 25.86], [-13.51, 1.63, 26.15], [-11.72, 2.67, 28.89], [-13.5, 4.26, 29.14], [-11.69, 2.08, 31.25], [-13.5, 0.49, 31.59], [-8.11, 2.65, 7.61], [-9.9, 4.25, 7.92], [-8.1, 2.06, 9.95], [-9.9, 0.46, 10.25], [-8.1, 3.83, 12.98], [-9.91, 2.24, 13.27], [-8.1, 0.03, 15.34], [-9.91, 1.63, 15.64], [-8.1, 2.78, 18.23], [-9.91, 4.38, 18.53], [-8.1, 2.17, 20.6], [-9.91, 0.58, 20.9], [-8.1, 3.83, 23.49], [-9.91, 2.24, 23.79], [-8.1, 0.03, 25.86], [-9.91, 1.63, 26.15], [-8.1, 2.69, 28.83], [-9.91, 4.27, 29.2], [-8.11, 2.08, 31.16], [-9.89, 0.5, 31.52], [-4.5, 2.65, 7.61], [-6.3, 4.25, 7.92], [-4.5, 2.06, 9.95], [-6.3, 0.46, 10.25], [-4.5, 3.83, 12.98], [-6.3, 2.24, 13.27], [-4.5, 0.03, 15.34], [-6.3, 1.63, 15.64], [-4.5, 2.78, 18.23], [-6.3, 4.38, 18.53], [-4.5, 2.17, 20.6], [-6.3, 0.58, 20.9], [-4.5, 3.83, 23.49], [-6.3, 2.24, 23.79], [-4.5, 0.03, 25.86], [-6.3, 1.63, 26.15], [-4.52, 2.66, 28.92], [-6.3, 4.27, 29.18], [-4.5, 2.07, 31.29], [-6.33, 0.49, 31.6], [-0.9, 2.65, 7.61], [-2.7, 4.25, 7.92], [-0.9, 2.06, 9.95], [-2.7, 0.46, 10.25], [-0.9, 3.83, 12.98], [-2.7, 2.24, 13.27], [-0.9, 0.03, 15.34], [-2.7, 1.63, 15.64], [-0.9, 2.78, 18.23], [-2.7, 4.38, 18.53], [-0.9, 2.17, 20.6], [-2.7, 0.58, 20.9], [-0.9, 3.83, 23.49], [-2.7, 2.24, 23.79], [-0.9, 0.03, 25.86], [-2.7, 1.63, 26.15], [-0.9, 2.67, 28.84], [-2.72, 4.26, 29.16], [-0.9, 2.06, 31.16], [-2.69, 0.46, 31.52], [-15.31, 2.65, 7.61], [-17.11, 4.25, 7.92], [-15.31, 2.06, 9.95], [-17.11, 0.46, 10.25], [-15.31, 3.83, 12.98], [-17.11, 2.24, 13.27], [-15.31, 0.03, 15.34], [-17.11, 1.63, 15.64], [-15.31, 2.78, 18.23], [-17.11, 4.38, 18.53], [-15.31, 2.17, 20.6], [-17.11, 0.58, 20.9], [-15.31, 3.83, 23.49], [-17.11, 2.24, 23.79], [-15.31, 0.03, 25.86], [-17.11, 1.63, 26.15], [-15.29, 2.67, 28.88], [-17.1, 4.27, 29.2], [-15.31, 2.08, 31.23], [-17.11, 0.48, 31.54], [-14.83, 3.89, 55.67], [-13.57, 1.69, 56.39], [-12.27, 1.69, 54.08], [-10.79, 3.89, 53.97], [-15.24, 3.89, 51.81], [-13.75, 1.68, 51.87], [-12.26, 1.68, 49.69], [-10.78, 3.88, 49.69], [-9.26, 3.88, 47.54], [-13.78, 1.68, 47.54], [-12.26, 1.68, 45.39], [-10.78, 3.88, 45.38], [-15.26, 3.88, 43.23], [-13.78, 1.68, 43.23], [-12.26, 1.68, 41.08], [-10.78, 3.88, 41.08], [-15.22, 3.89, 38.97], [-13.74, 1.68, 38.89], [-12.26, 1.68, 36.67], [-10.77, 3.89, 36.71], [-14.97, 3.91, 35.09], [-13.7, 1.7, 34.43], [-8.82, 3.89, 55.67], [-7.57, 1.69, 56.39], [-6.26, 1.69, 54.08], [-4.79, 3.89, 53.97], [-9.24, 3.89, 51.81], [-7.75, 1.68, 51.87], [-6.26, 1.68, 49.69], [-4.78, 3.88, 49.69], [-3.25, 3.88, 47.54], [-7.78, 1.68, 47.54], [-6.26, 1.68, 45.39], [-4.78, 3.88, 45.38], [-9.26, 3.88, 43.23], [-7.78, 1.68, 43.23], [-6.26, 1.68, 41.08], [-4.78, 3.88, 41.08], [-9.26, 3.89, 38.93], [-7.78, 1.68, 38.92], [-6.29, 1.69, 36.73], [-4.81, 3.9, 36.77], [-8.86, 3.95, 34.91], [-7.52, 1.74, 34.39], [-2.82, 3.89, 55.67], [-1.56, 1.69, 56.39], [-0.26, 1.69, 54.08], [-16.8, 3.89, 53.97], [-3.24, 3.89, 51.81], [-1.75, 1.68, 51.87], [-0.25, 1.68, 49.69], [-16.79, 3.88, 49.69], [-15.26, 3.88, 47.54], [-1.78, 1.68, 47.54], [-0.25, 1.68, 45.39], [-16.79, 3.88, 45.38], [-3.25, 3.88, 43.23], [-1.78, 1.68, 43.23], [-0.25, 1.68, 41.08], [-16.79, 3.88, 41.08], [-3.27, 3.89, 38.94], [-1.8, 1.68, 38.95], [-0.3, 1.68, 36.78], [-16.85, 3.89, 36.87], [-2.84, 3.91, 35.06], [-1.55, 1.71, 34.46]], "relaxed_positions_A": [[-11.71, 2.65, 7.61], [-13.51, 4.25, 7.92], [-11.7, 2.06, 9.95], [-13.5, 0.46, 10.25], [-11.71, 3.83, 12.98], [-13.51, 2.24, 13.27], [-11.71, 0.03, 15.34], [-13.51, 1.63, 15.64], [-11.71, 2.78, 18.23], [-13.51, 4.38, 18.53], [-11.71, 2.17, 20.6], [-13.51, 0.58, 20.9], [-11.71, 3.83, 23.49], [-13.51, 2.24, 23.79], [-11.71, 0.03, 25.86], [-13.51, 1.63, 26.15], [-11.71, 2.67, 28.87], [-13.5, 4.27, 29.15], [-11.69, 2.07, 31.24], [-13.5, 0.48, 31.54], [-8.11, 2.65, 7.61], [-9.9, 4.25, 7.92], [-8.1, 2.06, 9.95], [-9.9, 0.46, 10.25], [-8.1, 3.83, 12.98], [-9.91, 2.24, 13.27], [-8.1, 0.03, 15.34], [-9.91, 1.63, 15.64], [-8.1, 2.78, 18.23], [-9.91, 4.38, 18.53], [-8.1, 2.17, 20.6], [-9.91, 0.58, 20.9], [-8.1, 3.83, 23.49], [-9.91, 2.24, 23.79], [-8.1, 0.03, 25.86], [-9.91, 1.63, 26.15], [-8.1, 2.69, 28.81], [-9.91, 4.27, 29.21], [-8.11, 2.07, 31.15], [-9.89, 0.51, 31.52], [-4.5, 2.65, 7.61], [-6.3, 4.25, 7.92], [-4.5, 2.06, 9.95], [-6.3, 0.46, 10.25], [-4.5, 3.83, 12.98], [-6.3, 2.24, 13.27], [-4.5, 0.03, 15.34], [-6.3, 1.63, 15.64], [-4.5, 2.78, 18.23], [-6.3, 4.38, 18.53], [-4.5, 2.17, 20.6], [-6.3, 0.58, 20.9], [-4.5, 3.83, 23.49], [-6.3, 2.24, 23.79], [-4.5, 0.03, 25.86], [-6.3, 1.63, 26.15], [-4.52, 2.66, 28.89], [-6.3, 4.27, 29.17], [-4.5, 2.07, 31.27], [-6.32, 0.48, 31.55], [-0.9, 2.65, 7.61], [-2.7, 4.25, 7.92], [-0.9, 2.06, 9.95], [-2.7, 0.46, 10.25], [-0.9, 3.83, 12.98], [-2.7, 2.24, 13.27], [-0.9, 0.03, 15.34], [-2.7, 1.63, 15.64], [-0.9, 2.78, 18.23], [-2.7, 4.38, 18.53], [-0.9, 2.17, 20.6], [-2.7, 0.58, 20.9], [-0.9, 3.83, 23.49], [-2.7, 2.24, 23.79], [-0.9, 0.03, 25.86], [-2.7, 1.63, 26.15], [-0.89, 2.68, 28.82], [-2.71, 4.27, 29.15], [-0.91, 2.06, 31.15], [-2.7, 0.47, 31.48], [-15.31, 2.65, 7.61], [-17.11, 4.25, 7.92], [-15.31, 2.06, 9.95], [-17.11, 0.46, 10.25], [-15.31, 3.83, 12.98], [-17.11, 2.24, 13.27], [-15.31, 0.03, 15.34], [-17.11, 1.63, 15.64], [-15.31, 2.78, 18.23], [-17.11, 4.38, 18.53], [-15.31, 2.17, 20.6], [-17.11, 0.58, 20.9], [-15.31, 3.83, 23.49], [-17.11, 2.24, 23.79], [-15.31, 0.03, 25.86], [-17.11, 1.63, 26.15], [-15.3, 2.68, 28.86], [-17.1, 4.27, 29.2], [-15.3, 2.07, 31.22], [-17.12, 0.5, 31.53], [-14.84, 3.92, 55.66], [-13.58, 1.71, 56.38], [-12.28, 1.71, 54.06], [-10.81, 3.91, 53.96], [-15.25, 3.91, 51.8], [-13.77, 1.71, 51.85], [-12.27, 1.7, 49.68], [-10.79, 3.9, 49.68], [-9.27, 3.9, 47.53], [-13.8, 1.7, 47.53], [-12.27, 1.7, 45.37], [-10.79, 3.9, 45.37], [-15.27, 3.9, 43.22], [-13.8, 1.7, 43.22], [-12.27, 1.7, 41.07], [-10.79, 3.9, 41.07], [-15.23, 3.9, 38.95], [-13.74, 1.7, 38.88], [-12.27, 1.71, 36.65], [-10.78, 3.91, 36.7], [-14.96, 3.92, 35.05], [-13.69, 1.71, 34.39], [-8.83, 3.92, 55.66], [-7.58, 1.71, 56.38], [-6.28, 1.71, 54.06], [-4.8, 3.91, 53.96], [-9.25, 3.91, 51.8], [-7.76, 1.71, 51.85], [-6.27, 1.7, 49.68], [-4.79, 3.9, 49.68], [-3.27, 3.9, 47.53], [-7.79, 1.7, 47.53], [-6.27, 1.7, 45.37], [-4.79, 3.9, 45.37], [-9.27, 3.9, 43.22], [-7.79, 1.7, 43.22], [-6.27, 1.7, 41.07], [-4.79, 3.9, 41.07], [-9.27, 3.9, 38.9], [-7.78, 1.7, 38.9], [-6.3, 1.71, 36.7], [-4.8, 3.91, 36.75], [-8.87, 3.97, 34.87], [-7.52, 1.76, 34.36], [-2.83, 3.92, 55.66], [-1.58, 1.71, 56.38], [-0.27, 1.71, 54.06], [-16.81, 3.91, 53.96], [-3.25, 3.91, 51.8], [-1.76, 1.71, 51.85], [-0.26, 1.7, 49.68], [-16.8, 3.9, 49.68], [-15.27, 3.9, 47.53], [-1.79, 1.7, 47.53], [-0.26, 1.7, 45.37], [-16.8, 3.9, 45.37], [-3.27, 3.9, 43.22], [-1.79, 1.7, 43.22], [-0.26, 1.7, 41.07], [-16.8, 3.9, 41.07], [-3.28, 3.9, 38.92], [-1.8, 1.7, 38.93], [-0.3, 1.71, 36.76], [-16.84, 3.91, 36.85], [-2.83, 3.92, 35.02], [-1.53, 1.72, 34.43]], "largest_force_eV_per_A": 0.048}, "notes_on_the_results": {"warnings": ["r²SCAN all but closes InAs's gap, so its edges are less sure.", "In r²SCAN's narrower gaps the two crystals' bands overlap, so charge that passes between them may make the offsets too small."]}, "run_times": ["structure search with the learned potential PET-MAD and D3 (166 atoms): 480 s on 16 vCPUs (AMD EPYC).", "r²SCAN+rVV10 potentials and edges of a bulk crystal in our DFT code, 2 runs (2 to 8 atoms): 4 to 6 s each on 16 vCPUs (AMD EPYC, Intel Xeon).", "HSE06 band edges of a bulk crystal in our DFT code, 2 runs (2 to 8 atoms): 6 s each on 16 vCPUs (AMD EPYC).", "r²SCAN+rVV10 relaxation of a slab in our DFT code, 3 runs (66 to 166 atoms): 132 to 574 s each on 16 vCPUs (AMD EPYC).", "r²SCAN+rVV10 single point of a slab in our DFT code (166 atoms): 331 s on 60 vCPUs (Intel Xeon).", "r²SCAN+rVV10 single point of a slab in our DFT code, 2 runs (66 to 100 atoms): 115 to 153 s each on 16 vCPUs (AMD EPYC, Intel Xeon)."]}